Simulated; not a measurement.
{"formula": "ScMg2Rh4In", "space_group": "P4/mmm", "property": "plasma frequency and Fermi velocity", "method": {"name": "r²SCAN", "program": "The DFT code and BoltzTraP2 26.3.1", "known_error": "In our tests on 28 metals, its plasma frequencies missed the measured ones by 13% in the median and were mostly too high, most of all in the magnets Fe and FeSn, at 1.7 and 2.6 times the measured."}, "notes": ["BoltzTraP2 interpolated the bands from 168 irreducible k-points. The sums over the Fermi surface are at 300 K, without spin–orbit coupling. The plasma frequency is Drude's, unscreened. All electrons are taken to have one mean free path λ, which isn't calculated. Correlations that make electrons heavier are left out."], "structure": {"cell": {"a": 4.439, "c": 6.32}, "sites": [["Sc", "1a", 0, 0, 0], ["Mg", "1b", 0, 0, 0.5], ["Mg", "1c", 0.5, 0.5, 0], ["Rh", "4i", 0, 0.5, 0.2488], ["In", "1d", 0.5, 0.5, 0.5]], "relaxed_in": "r²SCAN", "starting_structure": "a guess, made by putting other elements into another crystal's structure, and relaxing or resizing it with learned potentials"}, "values": {"plasma_frequency_eV": 4.95, "rms_fermi_velocity_1e5_m_per_s": 6.37, "resistivity_times_mean_free_path_1e-16_ohm_m2": 13.4, "lowest_plasma_frequency_eV": 4.65, "highest_plasma_frequency_eV": 5.1, "resistivity_times_mean_free_path_along_best_axis_1e-16_ohm_m2": 12.8, "resistivity_times_mean_free_path_along_worst_axis_1e-16_ohm_m2": 14.8}, "ground_state": {"method": "r²SCAN", "program": "dft", "energy_above_hull_meV_per_atom": 0, "magnetic_order": "none"}, "notes_on_the_results": {"notes": ["The plasma frequency is 5.10 eV in the ab plane and 4.65 along c, with a root mean square of 4.95. On their own k-mesh, these sums have 0.36 states per eV and atom at the Fermi level.", "The resistivity times λ is 12.8 × 10⁻¹⁶ Ω m² in the ab plane and 14.8 along c, with a harmonic mean of 13.4."]}, "run_times": {"this_property": ["r²SCAN single point with band energies, 2 runs (8 atoms, 392 k-points): 14 s (bands at 72 k-points) and 17 s (bands at 168 k-points) on 4 vCPUs (AMD EPYC).", "r²SCAN single point with band energies (8 atoms, 392 k-points, bands at 320 k-points): 10 s on 16 vCPUs (AMD EPYC).", "BoltzTraP2, band interpolation and Boltzmann transport, 2 runs (8 atoms, 6 bands): 6 s (168 irreducible k-points) and 7 s (72 irreducible k-points) on 4 vCPUs (Intel Xeon).", "Together these used 5.6 vCPU-minutes."]}}